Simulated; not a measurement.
{"property": "wetting of a surface by a metal: the energies of its first pseudomorphic layers", "metal": "Rh", "substrate": "Ti(0001)", "series": ["Whole layers on Ti(0001), by the metal", "Whole layers of Rh, by the substrate"], "slab": "The slab was cut from the bulk crystal, and its lowest 2 atoms are held. Its cell has 8 atoms.", "method": "Plane-wave PAW DFT, with a dipole correction, a 16×16 k-mesh and 0.15 eV of Gaussian smearing, from which the energies are extrapolated to none. r²SCAN+rVV10 (cutoff 450 eV) chose the structures. PBEsol (420 eV), rev-vdW-DF2 (420 eV) and RPBE (420 eV) relaxed those again wherever they give a value, with no wider search. Each of these has its own lattice constant, with r²SCAN+rVV10's c/a. In the DFT code each final energy had a search for lower electronic states with collinear spins, which doesn't try every magnetic order. There is no spin–orbit, zero-point or thermal term, and no vibrations were calculated. The free atom is in each method's lowest state, which needn't be the real atom's.", "search": "Each layer has one atom in the face's smallest cell. It was relaxed from each deep hollow of the best stack so far. Each method then relaxed the best again from a shifted start with no symmetry, while the other places may be saddles. The buried layer began as the first, with its atom and the substrate's top one swapped. The face's smallest cell allows nothing with a longer period, such as a slightly denser or looser layer, a dislocation, a ripple, or an alloy or antiferromagnetic order within a layer, any of which could lie lower. The clean face is unreconstructed too, which favours wetting where the real one reconstructs.", "definitions": "A layer's energy is the best stack's with it less the best without it, for each atom, over the unstrained bulk metal. If the first is negative, a whole layer is lower than large islands on this bare surface, so the metal wets it in equilibrium. If it's positive, this pseudomorphic layer alone doesn't wet.", "known_errors": "This method missed our own mark against measurements. In r²SCAN+rVV10 the first layer's sign gave the observed growth in 29 of 35 pairs, and wrongly said 'wets' in 1 and 'does not wet' in 5, while guessing that metals alone are wetted gets 29. Most of the latter misses are cobalt's. Real growth needn't be in equilibrium, and no nitride or carbide was among those pairs. On twelve of their own faces, metals' layers, which should be zero, were within 0.04 eV of it (about 1% of their cohesive energies). The smallest cell can hold a layer that isn't stable. Growing a stack layer by layer can miss a lower one. ", "doubts": ["Some of these results are doubtful; see the notes after them."], "layers'_energies_over_the_bulk_metal_eV": {"layer 1": {"r²SCAN+rVV10": -0.99, "PBEsol": -0.97, "rev-vdW-DF2": -1.02, "RPBE": -1.08}, "layer 2": {"r²SCAN+rVV10": 0.85, "PBEsol": 0.91, "rev-vdW-DF2": 0.84, "RPBE": 0.82}, "layer 3": {"r²SCAN+rVV10": 0.16, "PBEsol": 0.2, "rev-vdW-DF2": 0.18, "RPBE": 0.19}}, "agreement_on_the_sign": {"layer 1": "all 4 methods agree", "layer 2": "all 4 methods agree", "layer 3": "all 4 methods agree"}, "first_layer's_change_of_the_surface_energy_J_per_m2": {"r²SCAN+rVV10": -2.14, "PBEsol": -2.13, "rev-vdW-DF2": -2.21, "RPBE": -2.28}, "first_layer's_binding_against_free_atoms_eV": {"r²SCAN+rVV10": 6.78, "PBEsol": 7.64, "rev-vdW-DF2": 7.13, "RPBE": 6.07}, "first_layer_buried_under_the_substrate's_top_layer_over_lying_on_it_eV": {"r²SCAN+rVV10": 0.08, "PBEsol": 0.12, "rev-vdW-DF2": 0.13, "RPBE": 0.2}, "free_atom's_unpaired_electrons": {"r²SCAN+rVV10": 3.0, "PBEsol": 3.0, "rev-vdW-DF2": 3.0, "RPBE": 3.0}, "bulk_metal_cohesive_energy_eV": {"r²SCAN+rVV10": 5.79, "PBEsol": 6.68, "rev-vdW-DF2": 6.11, "RPBE": 4.99}, "in_r²SCAN+rVV10": {"surface_cell_ang": [[2.928, 0.0], [1.464, 2.536]], "bulk_metal": "fcc, with a = 3.788 Å", "principal_strains_of_the_layers_percent": {"against its own fcc (111)": [9.3, 9.3]}, "clean_slab": {"work_function_eV": 4.09}, "with 1 layer": {"neighbours_beneath_from_the_first_layer_up": ["3 Ti at 2.49 Å"], "top_layer's_other_places_over_this_one_eV": {"3 Ti at 2.49 Å, and straight above Ti at a depth of 4.14 Å": 0.11}, "Hirshfeld_moments_from_the_first_layer_up_muB": [0.0], "top_layer's_d_band_centre_within_-10_to_8_eV_of_the_Fermi_level_eV": -1.71, "work_function_eV": 4.47, "atoms_ang": ["Ti 0.000 0.000 2.000", "Ti 2.928 1.690 4.313", "Ti 0.000 -0.001 6.682", "Ti 2.928 1.689 8.983", "Ti 0.000 -0.002 11.312", "Ti 2.928 1.688 13.598", "Ti 0.000 -0.003 15.972", "Ti 2.928 1.687 18.268", "Rh 5.856 3.377 20.099"]}, "with 2 layers": {"neighbours_beneath_from_the_first_layer_up": ["1 Ti at 2.56 Å and 2 Ti at 2.57 Å", "3 Rh at 2.67 Å, and straight above Ti at a depth of 3.99 Å"], "Hirshfeld_moments_from_the_first_layer_up_muB": [0.5, 1.35], "top_layer's_d_band_centre_within_-10_to_8_eV_of_the_Fermi_level_eV": -1.47, "work_function_eV": 4.98, "atoms_ang": ["Ti 0.000 0.000 2.000", "Ti 2.928 1.690 4.313", "Ti 0.000 -0.002 6.681", "Ti 2.928 1.687 8.983", "Ti 0.000 -0.005 11.305", "Ti 2.928 1.684 13.599", "Ti 0.000 -0.008 15.947", "Ti 2.928 1.682 18.233", "Rh 5.856 3.371 20.162", "Rh 7.320 4.216 22.223"]}, "with 3 layers": {"neighbours_beneath_from_the_first_layer_up": ["2 Ti at 2.54 Å and 1 Ti at 2.55 Å", "1 Rh at 2.74 Å and 2 Rh at 2.75 Å, and straight above Ti at a depth of 4.06 Å", "3 Rh at 2.61 Å, and straight above Rh at a depth of 4.15 Å"], "top_layer's_other_places_over_this_one_eV": {"3 Rh at 2.62 Å, and straight above Ti at a depth of 8.36 Å": 0.05}, "Hirshfeld_moments_from_the_first_layer_up_muB": [0.33, 1.31, 1.49], "top_layer's_d_band_centre_within_-10_to_8_eV_of_the_Fermi_level_eV": -1.69, "work_function_eV": 4.64, "atoms_ang": ["Ti 0.000 0.000 2.000", "Ti 2.928 1.690 4.313", "Ti 0.000 0.004 6.681", "Ti 2.928 1.697 8.985", "Ti 0.000 0.009 11.308", "Ti 2.928 1.703 13.601", "Ti 0.000 0.016 15.964", "Ti 2.928 1.710 18.238", "Rh 5.856 3.406 20.140", "Rh 7.320 4.253 22.302", "Rh 10.248 5.944 24.295"]}, "with the buried layer": {"top_atoms_ang": ["Ti 2.928 1.693 13.648", "Ti 0.000 0.003 15.900", "Rh 2.928 1.694 17.972", "Ti 4.392 2.540 19.914"]}}, "notes_on_the_results": {"doubts": ["The clean slab is magnetic in r²SCAN+rVV10, PBEsol, rev-vdW-DF2 and RPBE, which may be an artefact, and the energies there include whatever of that magnetism the metal quenches."]}, "run_times": ["r²SCAN+rVV10 relaxation of a bulk metal in the DFT code, 2 runs (1 to 2 atoms): 9 to 12 s each on 8 vCPUs (AMD EPYC).", "r²SCAN+rVV10 relaxation of a clean slab (8 atoms): 199 s on 16 vCPUs (AMD EPYC).", "r²SCAN+rVV10 relaxation of whole layers, with the search for lower states, in the DFT code, 8 runs (9 to 11 atoms): 216 to 501 s each on 8 vCPUs (AMD EPYC).", "r²SCAN+rVV10 relaxation of whole layers from a shifted start, with no symmetry, in the DFT code, 4 runs (9 to 11 atoms): 122 to 256 s each on 8 vCPUs (AMD EPYC).", "PBEsol relaxation of a bulk metal in the DFT code, 2 runs (1 to 2 atoms): 8 to 9 s each on 8 vCPUs (AMD EPYC).", "PBEsol relaxation of a clean slab (8 atoms): 15 s on 16 vCPUs (AMD EPYC).", "PBEsol relaxation of whole layers, with the search for lower states, in the DFT code, 4 runs (9 to 11 atoms): 135 to 303 s each on 8 vCPUs (AMD EPYC).", "PBEsol relaxation of whole layers from a shifted start, with no symmetry, in the DFT code, 4 runs (9 to 11 atoms): 116 to 283 s each on 8 vCPUs (AMD EPYC).", "rev-vdW-DF2 relaxation of a bulk metal in the DFT code, 2 runs (1 to 2 atoms): 8 to 9 s each on 8 vCPUs (AMD EPYC).", "rev-vdW-DF2 relaxation of a clean slab (8 atoms): 16 s on 16 vCPUs (AMD EPYC).", "rev-vdW-DF2 relaxation of whole layers, with the search for lower states, in the DFT code, 4 runs (9 to 11 atoms): 116 to 239 s each on 8 vCPUs (AMD EPYC).", "rev-vdW-DF2 relaxation of whole layers from a shifted start, with no symmetry, in the DFT code, 4 runs (9 to 11 atoms): 82 to 308 s each on 8 vCPUs (AMD EPYC).", "RPBE relaxation of a bulk metal in the DFT code, 2 runs (1 to 2 atoms): 8 to 9 s each on 8 vCPUs (AMD EPYC).", "RPBE relaxation of a clean slab (8 atoms): 10 s on 16 vCPUs (AMD EPYC).", "RPBE relaxation of whole layers, with the search for lower states, in the DFT code, 4 runs (9 to 11 atoms): 104 to 284 s each on 8 vCPUs (AMD EPYC).", "RPBE relaxation of whole layers from a shifted start, with no symmetry, in the DFT code, 4 runs (9 to 11 atoms): 120 to 217 s each on 8 vCPUs (AMD EPYC).", "r²SCAN+rVV10 single point of a clean slab, with the search for lower states, in the DFT code (8 atoms): 87 s on 16 vCPUs (AMD EPYC).", "r²SCAN+rVV10 states of a free atom in the DFT code (1 atoms): 35 s on 8 vCPUs (AMD EPYC).", "PBEsol single point of a clean slab, with the search for lower states, in the DFT code (8 atoms): 73 s on 16 vCPUs (AMD EPYC).", "PBEsol states of a free atom in the DFT code (1 atoms): 15 s on 8 vCPUs (AMD EPYC).", "rev-vdW-DF2 single point of a clean slab, with the search for lower states, in the DFT code (8 atoms): 48 s on 16 vCPUs (AMD EPYC).", "rev-vdW-DF2 states of a free atom in the DFT code (1 atoms): 26 s on 8 vCPUs (AMD EPYC).", "RPBE single point of a clean slab, with the search for lower states, in the DFT code (8 atoms): 84 s on 16 vCPUs (AMD EPYC).", "RPBE states of a free atom in the DFT code (1 atoms): 13 s on 8 vCPUs (AMD EPYC)."]}